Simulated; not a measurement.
{"formula": "Sc4Al3Sn", "space_group": "Pmm2", "property": "orbital make-up of the electronic states", "method": {"name": "r²SCAN, with Löwdin's projections of the states", "program": "our DFT code", "known_error": "In our tests on 61 crystals, our DFT code and VASP agreed within 0.05 eV on a centre and 1 point on a share nine times in ten, but another choice of orbitals often changes a share by 10 to 60% of itself, and typically moves a centre by 0.1 eV, or by 0.3 for an early metal's d and 0.7 for a metal's p."}, "notes": ["Our DFT code projects the states on free atoms' orbitals, made orthogonal by Löwdin's method, and our own script averages over energy, so counts and shares are approximate.", "A shell's centre is the mean energy of the middle 80% of its filled states, over all its element's atoms, and its marks are the means around their 10% and 90% points. Its count includes its share of the bonds, so a formally empty shell has one too.", "Energies are from the Fermi level, and states are counted down to −17 eV. A shell may have gaps between its marks, so its centre is a mean and needn't be a level. Weight in a distant band can pull a mark far out, and the centre too.", "Densities of states are of both spins, and are converged to about 5%, except beside narrow peaks and in dips. Those at the Fermi level are averaged over about 0.1 eV, so beside a steep edge they take in its tail.", "The rest of the states lies in shells that aren't named, such as most elements' outer s, or in no orbital, as between the atoms. Most metals' empty p shells aren't projected on, so their neighbours' counts and shares take in part of that weight.", "The d shell of Sc is wide enough to take in part of the neighbours' states, so its weight in the filled states and at the Fermi level can be too high.", "These states are calculated without spin–orbit coupling, which would split Sn 5p."], "values": {"filled_shells": {"Sc 3d": {"electrons_per_atom": 1.8, "centre_eV": -1.25, "lower_mark_eV": -4.2, "upper_mark_eV": -0.1}, "Al 3p": {"electrons_per_atom": 2.6, "centre_eV": -2.06, "lower_mark_eV": -5.5, "upper_mark_eV": -0.5}, "Sn 5s": {"electrons_per_atom": 1.3, "centre_eV": -7.86, "lower_mark_eV": -9.3, "upper_mark_eV": -4.0}, "Sn 5p": {"electrons_per_atom": 3.2, "centre_eV": -2.69, "lower_mark_eV": -5.3, "upper_mark_eV": -1.0}}, "states_at_the_fermi_level_per_eV_per_atom": 0.82, "mean_states_per_eV_per_atom_in_ranges_from_the_fermi_level": {"−1.5 to 0 eV": 0.79, "−0.3 to 0 eV": 0.85, "0 to 0.3 eV": 0.7, "0 to 1.5 eV": 0.64}, "shares_at_the_fermi_level_percent": {"Sc 3d": 73, "Al 3p": 19, "Sn 5p": 3, "the rest": 6}, "states_at_the_fermi_level_per_eV_per_atom_of_its_element": {"Sc 3d": 1.19, "Al 3p": 0.4, "Sn 5s": 0.008, "Sn 5p": 0.17}}, "structure": {"cell": {"a": 4.014, "b": 4.152, "c": 10.521}, "sites": [["Sc", "1a", 0, 0, 0], ["Sc", "1b", 0, 0.5, 0.5037], ["Sc", "1c", 0.5, 0, 0.2819], ["Sc", "1d", 0.5, 0.5, 0.7709], ["Al", "1a", 0, 0, 0.7194], ["Al", "1b", 0, 0.5, 0.2279], ["Al", "1c", 0.5, 0, 0.5617], ["Sn", "1d", 0.5, 0.5, 0.0545]], "relaxed_in": "r²SCAN", "starting_structure": "a guess, made by putting other elements into a known structure and scaling its cell"}, "ground_state": {"method": "r²SCAN", "program": "our DFT code", "energy_above_hull_meV_per_atom": 125, "magnetic_order": "none"}, "notes_on_the_results": {"notes": ["Within 1.5 eV of the Fermi level the density of states, per eV and atom and averaged over about 0.1 eV, is highest (0.87) at −0.15 eV. Within 1.5 eV of the Fermi level it is lowest (0.49) at +1.35 eV."]}, "run_times": {"this_property": ["Our DFT code, r²SCAN single point with density of states (8 atoms, 324 k-points, 1,792-point k-mesh for the density of states): 28 s on 16 vCPUs (AMD EPYC)."]}}